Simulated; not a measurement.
{"series": "Paramagnetic Fe on a site of a group-IV crystal, at the charge +1, with S = 3/2", "what_changes": "the host or the site, and with them perhaps the atom that holds the spin", "about": "These values are gathered from the members' own records, and the series may have further members that aren't given here. A pair of members is compared in the methods that have both. The methods disagree on it if two put it in opposite orders, each by more than any stated margin, and it's otherwise too close to tell if one is within that margin. Signs are counted likewise. A percentage is null where the mean size is within the margin. Agreement between methods doesn't show that they're right.", "quantities": [{"quantity": "the isotropic hyperfine coupling of ⁵⁷Fe, in MHz", "methods_and_checks": ["These are calculated by DFT in VASP, in HSE06, a dielectric-dependent PBE0, r²SCAN and PBEsol, all at HSE06's static structure, with no spin–orbit coupling. Even in the hybrids, a small isotropic part can be off by tens of per cent or more for that reason, as each record's tests on radicals show. Each cell has one k-point. For the same spin density a coupling goes as 1/S. Against measured couplings, HSE06's median error in size was 7% for nuclei other than transition-metal guests' own, which passed our check, and 39% for those, which missed it: d³ and d⁵ ions were too small, and the d⁷ and d⁸ ions of Co, Ni and Cu too large."], "members": [{"member": "Fe_Si(+1) in 4H-SiC", "note": "on the hexagonal site of Si; another state is close", "HSE06": -8.64, "PBEsol": -7.99}, {"member": "Fe_Si(+1) in silicon", "note": "its one k-point may be rough; has opposed spins; perhaps not the lowest state. In r²SCAN and PBEsol its spin has another shape than in HSE06, and is probably another state's."}]}, {"quantity": "the net spin in the space that is nearer to the guest than to any other atom, in electrons", "methods_and_checks": ["These are calculated by DFT in VASP, in HSE06, a dielectric-dependent PBE0, r²SCAN and PBEsol, all at HSE06's static structure, with no spin–orbit coupling. Even in the hybrids, a small isotropic part can be off by tens of per cent or more for that reason, as each record's tests on radicals show. Each cell has one k-point. For the same spin density a coupling goes as 1/S. Against measured couplings, HSE06's median error in size was 7% for nuclei other than transition-metal guests' own, which passed our check, and 39% for those, which missed it: d³ and d⁵ ions were too small, and the d⁷ and d⁸ ions of Co, Ni and Cu too large."], "members": [{"member": "Fe_Si(+1) in 4H-SiC", "note": "on the hexagonal site of Si; another state is close", "HSE06": 3.291, "r²SCAN": 2.913, "PBEsol": 2.525}, {"member": "Fe_Si(+1) in silicon", "note": "its one k-point may be rough; has opposed spins; perhaps not the lowest state"}]}]}